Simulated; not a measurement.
{"formula": "YIrF7", "space_group": "P2_1/c", "property": "altermagnetism and spin splitting", "method": {"name": "r²SCAN", "program": "dft", "known_error": "Its classing of a given order agreed with a second analysis for all 137 antiferromagnets in our tests, so it is as sure as the calculated order and structure."}, "notes": ["These values belong to the calculated collinear order, which may well not be the real one, and another order would have others.", "The values leave out spin–orbit coupling.", "The remaining notes are on the crystal's structure and ground state.", "With spin–orbit coupling a gap in r²SCAN is usually too narrow, so it needn't be nearer the real one than the gap without.", "The magnetic orders were compared without spin–orbit coupling, which is strong on Ir, and can change which is lowest.", "r²SCAN can choose the wrong magnetic order, or give one to a crystal that really has none."], "caution": "The crystal's structure or ground state is in some doubt; see the notes after the results.", "structure": {"cell": {"a": 8.79, "b": 5.517, "c": 11.79, "beta": 117.02}, "sites": [["Y", "4e", 0.1874, 0.2351, 0.2656], ["Ir", "4e", 0.2722, 0.7437, 0.0437], ["F", "4e", 0.028, 0.7437, 0.9503], ["F", "4e", 0.0296, 0.5885, 0.7302], ["F", "4e", 0.2527, 0.5538, 0.1736], ["F", "4e", 0.2728, 0.0377, 0.1389], ["F", "4e", 0.2795, 0.0578, 0.4551], ["F", "4e", 0.293, 0.5633, 0.416], ["F", "4e", 0.4835, 0.2377, 0.3586]], "relaxed_in": "r²SCAN", "starting_structure": "a guess, made by putting other elements into another crystal's structure, and relaxing or resizing it with learned potentials"}, "values": {"is_altermagnet": false, "largest_spin_moment_within_a_sphere_μB": 0.5, "best_other_order_less_best_altermagnet_meV_per_magnetic_atom": -2.1}, "ground_state": {"method": "r²SCAN", "program": "dft", "energy_above_hull_meV_per_atom": 0, "magnetic_order": "antiferromagnetic", "kind_of_order_is_decided_in_this_method": false}, "notes_on_the_results": {"notes": ["In the calculated order, spins are opposed in all of the Ir–Ir pairs at 5.17 Å and in all at 5.24 Å. The real crystal's pattern can be another.", "It isn't an altermagnet, since an inversion takes one spin's atoms to the other's, which makes the two spins' bands the same at every k-point. Of the orders that were searched, the best altermagnet lies 2.1 meV per Ir higher. That compares the best order of each sort on the structure and k-points of the search's rougher runs, and so leaves out what each gains by relaxing.", "The remaining notes are on the crystal's structure and ground state.", "The magnetic order is undecided, since the lowest states are too close to rank with confidence.", "The gap depends on the order: in r²SCAN and on the same k-points, another state, with a net moment of 1.0 μB per formula unit, has a gap that is 0.15 eV narrower.", "The ground state's band edges weren't searched for again with spin–orbit coupling, so its gap with that may be too wide.", "Without a U, the gap in r²SCAN of a compound with moments on an open d shell can be several times too narrow."]}}